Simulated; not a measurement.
{"formula": "CrCm2O6", "space_group": "C2/c", "property": "altermagnetism and spin splitting", "method": {"name": "r²SCAN", "program": "dft", "known_error": "Its classing of a given order agreed with a second analysis for all 137 antiferromagnets in our tests, so it is as sure as the calculated order and structure."}, "notes": ["The values leave out spin–orbit coupling.", "The remaining notes are on the crystal's structure and ground state.", "Nearly all the compounds of Cm from which the hull is built are copies of like elements' compounds, so a missing competing phase is likelier than usual.", "The gap in r²SCAN is typically 20 to 30% too narrow, by our tests.", "With spin–orbit coupling a gap in r²SCAN is usually too narrow, so it needn't be nearer the real one than the gap without.", "r²SCAN can choose the wrong magnetic order, or give one to a crystal that really has none."], "caution": "The crystal's structure or ground state is in some doubt; see the notes after the results.", "values": {"is_altermagnet": false, "largest_spin_moment_within_a_sphere_μB": 6.35, "best_other_order_less_best_altermagnet_meV_per_magnetic_atom": -8.4}, "structure": {"cell": {"a": 13.888, "b": 4.357, "c": 8.211, "beta": 107.64}, "sites": [["Cr", "4e", 0, 0.0398, 0.25], ["Cm", "8f", 0.1705, 0.4907, 0.0848], ["O", "8f", 0.0016, 0.2654, 0.4118], ["O", "8f", 0.1011, 0.174, 0.7995], ["O", "8f", 0.2418, 0.0244, 0.6209]], "relaxed_in": "r²SCAN", "starting_structure": "a guess, made by putting other elements into another crystal's structure, with its cell estimated from like compounds, by learned potentials and a fit to DFT's volumes"}, "ground_state": {"method": "r²SCAN", "program": "dft", "energy_above_hull_meV_per_atom": 0, "magnetic_order": "antiferromagnetic"}, "notes_on_the_results": {"notes": ["In the calculated order, spins are opposed in all of the Cm–Cm pairs at 3.62 Å and in all at 3.65 Å. The real crystal's pattern can be another.", "It isn't an altermagnet, since a translation takes one spin's atoms to the other's, which makes the two spins' bands the same at every k-point. Of the orders that were searched, the best altermagnet lies 8.4 meV per Cm higher. That compares the best order of each sort on the structure and k-points of the search's rougher runs, and so leaves out what each gains by relaxing.", "The remaining notes are on the crystal's structure and ground state.", "The ground state's band edges weren't searched for again with spin–orbit coupling, so its gap with that may be too wide."]}}